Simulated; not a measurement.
{"series": "added HF, on β-Si₃N₄(0001) with 6.0 OH and 6.0 NH per nm²", "what_changes": "the coverage", "about": "These values are gathered from the members' own records, and the series may have further members that aren't given here. A pair of members is compared in the methods that have both. The methods disagree on it if two put it in opposite orders, each by more than any stated margin, and it's otherwise too close to tell if one is within that margin. Signs are counted likewise. A percentage is null where the mean size is within the margin. Agreement between methods doesn't show that they're right.", "quantities": [{"quantity": "the mean energy of HF(g) → HF(surface, split or whole), in eV"}, {"quantity": "the rise of the vacuum level over the slab's inside, in eV", "methods_and_checks": [{"for": ["0.7 per nm², or 1/3 for each (1×1) cell of the unreconstructed face"], "about": "r²SCAN+rVV10, on the lowest structures that a search on learned potentials and DFT's relaxations found. A mean or a change counts from the starting surface. RPBE, rev-vdW-DF2 and HSE06 are single points on the r²SCAN+rVV10 structures and lattice, and of those only rev-vdW-DF2 has dispersion. The cell keeps the untreated lattice, so a modified layer can be strained. Energies have no zero-point, thermal or spin–orbit terms, and none is a barrier. These values haven't been checked against measurements. "}, {"for": ["1.3 per nm², or 2/3 for each (1×1) cell of the unreconstructed face", "2.7 per nm², or 4/3 for each (1×1) cell of the unreconstructed face", "4.0 per nm², or 2 for each (1×1) cell of the unreconstructed face", "5.3 per nm², or 8/3 for each (1×1) cell of the unreconstructed face"], "about": "r²SCAN+rVV10, on the lowest structures that a search on learned potentials and DFT's relaxations found. A mean or a change counts from the starting surface. RPBE, rev-vdW-DF2 and HSE06 are single points on the r²SCAN+rVV10 structures and lattice, and of those only rev-vdW-DF2 has dispersion. The cell keeps the untreated lattice, so a modified layer can be strained. Energies have no zero-point, thermal or spin–orbit terms, and none is a barrier. These values haven't been checked against measurements. A rebuilt layer's shift of levels depends on the structure that its search ended in, which all the methods share. In 76 such layers a second search moved it by a mean 22% (0.24 eV) in r²SCAN+rVV10, and by up to 2 eV, with a change of sign. It moved 78 plain overlayers' shifts by a mean 4%, and seven of those by 0.05 to 0.5 eV."}], "members": [{"member": "0.7 per nm², or 1/3 for each (1×1) cell of the unreconstructed face", "note": "Its own record lists a doubt.", "r²SCAN+rVV10": -0.65, "RPBE": -0.63, "rev-vdW-DF2": -0.65, "HSE06": -0.66}, {"member": "1.3 per nm², or 2/3 for each (1×1) cell of the unreconstructed face", "note": "Its own record lists a doubt.", "RPBE": -1.07, "rev-vdW-DF2": -1.11, "HSE06": -1.11}, {"member": "2.7 per nm², or 4/3 for each (1×1) cell of the unreconstructed face", "note": "Its own record lists a doubt.", "r²SCAN+rVV10": -0.8, "RPBE": -0.76, "rev-vdW-DF2": -0.79}, {"member": "4.0 per nm², or 2 for each (1×1) cell of the unreconstructed face", "note": "Its own record lists a doubt.", "RPBE": -0.76, "HSE06": -0.76}, {"member": "5.3 per nm², or 8/3 for each (1×1) cell of the unreconstructed face", "note": "Its own record lists a doubt.", "RPBE": -0.93, "HSE06": -0.95}]}, {"quantity": "the energy to take off NH₃(g), in eV", "methods_and_checks": ["r²SCAN+rVV10. Each value is one local removal from the lowest structure that a search found, with ligands from within 5 Å. What stays behind was only relaxed, so a value is an upper bound, and can jump by several eV between members with the atom that was within reach and how well its hole heals. All the methods share those structures, so their agreement doesn't make such a jump a trend in etching. None has been checked against a measurement. RPBE, rev-vdW-DF2 and HSE06 are single points on the r²SCAN+rVV10 structures and lattice, and of those only rev-vdW-DF2 has dispersion. The cell keeps the untreated lattice, so a modified layer can be strained. Energies have no zero-point, thermal or spin–orbit terms, and none is a barrier."], "members": [{"member": "0.7 per nm², or 1/3 for each (1×1) cell of the unreconstructed face", "note": "Bonds cut: 2 Si–N and 2 O–H. It had 1 of its 3 ligands, and took 2 from other atoms. Its own record lists a doubt.", "r²SCAN+rVV10": 4.93, "RPBE": 3.65, "rev-vdW-DF2": 4.47, "HSE06": 4.59}, {"member": "1.3 per nm², or 2/3 for each (1×1) cell of the unreconstructed face", "note": "Bonds cut: none. It had 3 of its 3 ligands already. Its own record lists a doubt.", "RPBE": 0.41, "rev-vdW-DF2": 0.72, "HSE06": 0.55}, {"member": "2.7 per nm², or 4/3 for each (1×1) cell of the unreconstructed face", "note": "Bonds cut: none. It had 3 of its 3 ligands already. Its own record lists a doubt.", "r²SCAN+rVV10": 0.7, "RPBE": 0.11, "rev-vdW-DF2": 0.64, "HSE06": 0.36}, {"member": "4.0 per nm², or 2 for each (1×1) cell of the unreconstructed face", "note": "Bonds cut: none. It had 3 of its 3 ligands already. Its own record lists a doubt.", "RPBE": 0.14, "rev-vdW-DF2": 0.5, "HSE06": 0.33}, {"member": "5.3 per nm², or 8/3 for each (1×1) cell of the unreconstructed face", "note": "Bonds cut: none. It had 3 of its 3 ligands already. Its own record lists a doubt.", "r²SCAN+rVV10": 0.7, "RPBE": 0.28, "rev-vdW-DF2": 0.66, "HSE06": 0.47}]}]}